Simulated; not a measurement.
{"subject": "Diffusion of P along the Σ7 (321)[-111] symmetric tilt boundary of Ir (fcc)", "series": ["Solutes and the host's own atoms diffusing along the Σ7 (321)[-111] symmetric tilt boundary of Ir (fcc), in which the moving element changes", "Diffusion of P along grain boundaries of Ir (fcc), in which the boundary changes", "Diffusion of P along the Σ7 (321)[-111] symmetric tilt boundary of metals, in which the host changes"], "method": "Plane-wave PAW r²SCAN, at a cutoff of 570 eV, with no spin–orbit coupling, zero-point energy, tunnelling or entropy. The periodic cell has 144 sites and one defect, 8.6 Å from its images. Its size is fixed, as are the atoms at its second boundary, 12.6 Å away. The perfect crystal's cell has 108 sites, and meshes that are about as dense. A learned potential proposed the defect's forms and the hops between them, some of several atoms at once, within about 4.5 Å of the boundary. An optimiser of ours then relaxed on r²SCAN's forces the forms that might be lowest, and the forms and saddles of the lowest routes, aiming at 0.03 eV/Å, on 5 k-points and with a Gaussian smearing of 0.25 eV. Those runs had no spin. It passed by those of the host's hops that the potential, corrected by the case's DFT results, put about 0.3 eV or more under their route's top. Hops in which atoms pass from site to site in a ring round the cell were left out. Each relaxed hop was traced from end to end, in steps that move no atom by more than about 1 Å, so a short one may have no points but its ends and its top. No frequencies were calculated. Each energy is a single point on 29 k-points, with a search for lower electronic states, extrapolated from a smearing of 0.15 eV. There the program solves a few k-points and interpolates to the rest, and the search's trials take a coarser mesh. The other methods are such single points on r²SCAN's deciding structures, on 29 k-points, scaled to their own volume of Ir: PBEsol (330 eV, lengths × 0.9959) and RPBE (330 eV, lengths × 1.011). Lengths, charges and moments are r²SCAN's. A route is a chain of hops that carries P on without end, at least partly along the named direction, and its migration barrier is its highest point over that defect's lowest form. A guest and its vacancy or extra atom travel together, within about half the cell's width, so routes on which they part are left out. Each activation energy counts from the lowest state in its own cell, so where the boundary binds the mover it can have a higher one than the crystal and still carry more. An activation energy adds the cost of forming that defect from the lowest state of P in the same cell, with the host's atoms taken from or given to the perfect crystal.", "known_errors": "In random cases without a gap, a second search, twice as hard and on another potential, changed the easiest direction's value by 0.03 eV on average (2% of the mean value), and by over 0.1 eV in 4 of 32, and the other direction's by 0.02 eV on average (1% of the mean value), and by over 0.1 eV in 3 of 32. In tests, mostly of metals' grain boundaries, a new search in a cell of about twice the area changed the easiest direction's value by 0.15 eV on average (8% of the mean value), and by over 0.1 eV in 7 of 12, and the other direction's by 0.13 eV on average (6% of the mean value), and by over 0.1 eV in 3 of 11. One ordered boundary or interface at 0 K isn't a real one, which is more disordered and has many routes.", "lab_check": "This sort missed its lab check, of activation energies in metals. Differences between guests in one metal were off by 0.41 eV, or 148% of their measured size. Differences between metals' self-diffusion were off by 0.50 eV, or 54% of their measured size. Most guests' measurements are of the triple product, which includes segregation, and were compared with the route's top over the guest in the perfect crystal. The median of three of our higher-energy boundaries stood for a polycrystal. Each was taken in its easiest direction, though a real polycrystal needs the harder ones too.", "clean_boundary": {"method": "r²SCAN", "crystal": "fcc", "sigma": 7, "disorientation_deg": 38.21, "energy_J_m2": 1.521, "excess_volume_A": 0.28, "work_of_separation_J_m2": 4.77, "roomiest_hole_radius_A": 2.17, "roomiest_hole_radius_in_the_bulk_A": 1.92, "repeat_in_coincidence_cells": 1, "found_by": "A search of 1,725 trials on interatomic potentials, ranked by the learned PET-MAD, varied the grains' slide, the boundary's number of atoms and its repeat, at the crystal's composition. r²SCAN relaxed the lowest candidates, and this is the lowest of those that ended soundly, or the simplest that ties with it."}, "in_the_perfect_crystal": [{"defect": "P on a site", "searched": {"PET-MAD": {"starts": 5, "forms": 1}, "r²SCAN": {"forms": 1}}, "forms": [{"form": "A", "P": {"neighbours_A": {"Ir": [2.43, 2.43, 2.43, 2.44]}, "next_atom_beyond_those_A": 2.73, "Voronoi_volume_A3": 14.0, "from_the_nearest_Ir_site_A": 0.44, "Bader_charge_e": 0.17}, "over_the_lowest_form_eV": {"r²SCAN": 0.0}}], "lowest_form_over_the_lowest_state_of_P_here_eV": {"r²SCAN": 0.0, "PBEsol": 0.0, "RPBE": 0.0}}, {"defect": "P in place of Ir, with one Ir vacancy", "searched": {"PET-MAD": {"starts": 20, "forms": 5, "paths": 14}, "r²SCAN": {"forms": 1, "paths": 1}}, "forms": [{"form": "A", "P": {"neighbours_A": {"Ir": [2.29, 2.29, 2.29, 2.29]}, "next_atom_beyond_those_A": 3.05, "Voronoi_volume_A3": 16.6, "from_the_nearest_Ir_site_A": 1.36, "Bader_charge_e": 0.39}, "emptiest_Ir_site_before_it_was_emptied": {"neighbours_A": {"Ir": [2.72, 2.72, 2.72, 2.72, 2.72, 2.72, 2.72, 2.72, 2.72, 2.72, 2.72, 2.72]}, "next_atom_beyond_those_A": 3.84, "Voronoi_volume_A3": 14.2}, "nearest_atom_to_that_site_now_A": 1.36, "P_to_that_A": 1.36, "over_the_lowest_form_eV": {"r²SCAN": 0.0}}], "lowest_form_over_the_lowest_state_of_P_here_eV": {"r²SCAN": 0.58, "PBEsol": 1.0, "RPBE": 0.66}, "main_hops": [{"hop": 1, "between_forms": ["A", "A"], "atoms_that_move_A": [["Ir", 2.6], ["P", 1.36]], "P_at_the_top": {"neighbours_A": {"Ir": [2.22, 2.35, 2.35, 2.35, 2.35]}, "next_atom_beyond_those_A": 2.78, "Voronoi_volume_A3": 12.6, "Bader_charge_e": 0.3}, "top_over_its_two_ends_eV": {"r²SCAN": [1.55, 1.55]}, "top_over_the_lowest_form_eV": {"r²SCAN": 1.55}}], "lowest_route_in_any_direction": {"hops_in_a_repeat": 2, "repeat_A": 2.72, "highest_hop": 1, "migration_barrier_eV": {"r²SCAN": 1.55, "PBEsol": 1.59, "RPBE": 1.4}}}, {"defect": "P as an interstitial, or on a site beside an interstitial Ir atom", "not_calculated": "The learned potential put this defect's forms, and any routes that it found, over 1 eV above another's."}], "at_the_boundary": [{"defect": "P on a site", "searched": {"PET-MAD": {"starts": 24, "forms": 8}, "r²SCAN": {"forms": 2}}, "forms": [{"form": "A", "P": {"height_A": 0.41, "neighbours_A": {"Ir": [2.33, 2.38, 2.38, 2.39, 2.56]}, "next_atom_beyond_those_A": 2.87, "Voronoi_volume_A3": 15.2, "from_the_nearest_Ir_site_A": 0.65, "Bader_charge_e": 0.24}, "over_the_lowest_form_eV": {"r²SCAN": 0.0}}, {"form": "B", "P": {"height_A": 0.61, "neighbours_A": {"Ir": [2.29, 2.3, 2.32, 2.33, 2.46, 2.52]}, "next_atom_beyond_those_A": 2.88, "Voronoi_volume_A3": 13.0, "from_the_nearest_Ir_site_A": 0.52, "Bader_charge_e": 0.32}, "host_atoms_well_off_their_sites": 1, "over_the_lowest_form_eV": {"r²SCAN": 0.06}}], "lowest_form_over_the_lowest_state_of_P_here_eV": {"r²SCAN": 0.0, "PBEsol": 0.0, "RPBE": 0.0}}, {"defect": "P in place of Ir, with one Ir vacancy", "searched": {"PET-MAD": {"starts": 289, "forms": 312, "paths": 1036}, "r²SCAN": {"forms": 19, "paths": 18, "further_tops_looked_at": 36}}, "forms": [{"form": "A", "P": {"height_A": 0.33, "neighbours_A": {"Ir": [2.27, 2.31, 2.36, 2.44]}, "next_atom_beyond_those_A": 2.7, "Voronoi_volume_A3": 15.8, "from_the_nearest_Ir_site_A": 0.77, "Bader_charge_e": 0.27}, "emptiest_Ir_site_before_it_was_emptied": {"height_A": 0.54, "neighbours_A": {"Ir": [2.52, 2.55, 2.58, 2.6, 2.63, 2.64, 2.66, 2.68, 2.73]}, "next_atom_beyond_those_A": 3.5, "Voronoi_volume_A3": 14.7}, "nearest_atom_to_that_site_now_A": 2.23, "P_to_that_A": 2.29, "over_the_lowest_form_eV": {"r²SCAN": 0.0}}, {"form": "B", "P": {"height_A": 0.7, "neighbours_A": {"Ir": [2.31, 2.34, 2.36, 2.4, 2.4, 2.46]}, "next_atom_beyond_those_A": 2.88, "Voronoi_volume_A3": 13.7, "from_the_nearest_Ir_site_A": 0.42, "Bader_charge_e": 0.25}, "emptiest_Ir_site_before_it_was_emptied": {"height_A": 2.47, "neighbours_A": {"Ir": [2.63, 2.64, 2.69, 2.69, 2.7, 2.71, 2.72, 2.72, 2.72, 2.72, 2.73]}, "next_atom_beyond_those_A": 3.58, "Voronoi_volume_A3": 14.7}, "nearest_atom_to_that_site_now_A": 2.28, "P_to_that_A": 2.61, "over_the_lowest_form_eV": {"r²SCAN": 0.08}}, {"form": "C", "P": {"height_A": 0.36, "neighbours_A": {"Ir": [2.32, 2.33, 2.37, 2.4, 2.48, 2.69, 2.87]}, "next_atom_beyond_those_A": 2.98, "Voronoi_volume_A3": 14.8, "from_the_nearest_Ir_site_A": 0.52, "Bader_charge_e": 0.27}, "emptiest_Ir_site_before_it_was_emptied": {"height_A": 0.89, "neighbours_A": {"Ir": [2.52, 2.55, 2.64, 2.64, 2.64, 2.72, 2.79, 2.8, 2.93, 2.95]}, "next_atom_beyond_those_A": 3.29, "Voronoi_volume_A3": 15.6}, "nearest_atom_to_that_site_now_A": 2.31, "P_to_that_A": 2.31, "over_the_lowest_form_eV": {"r²SCAN": 0.09}}, {"form": "D", "P": {"height_A": 0.52, "neighbours_A": {"Ir": [2.28, 2.29, 2.32, 2.34]}, "next_atom_beyond_those_A": 2.6, "Voronoi_volume_A3": 15.4, "from_the_nearest_Ir_site_A": 0.5, "Bader_charge_e": 0.34}, "emptiest_Ir_site_before_it_was_emptied": {"height_A": 0.89, "neighbours_A": {"Ir": [2.52, 2.55, 2.64, 2.64, 2.64, 2.72, 2.79, 2.8, 2.93, 2.95]}, "next_atom_beyond_those_A": 3.29, "Voronoi_volume_A3": 15.6}, "nearest_atom_to_that_site_now_A": 2.43, "P_to_that_A": 2.46, "host_atoms_well_off_their_sites": 1, "over_the_lowest_form_eV": {"r²SCAN": 0.34}}, {"form": "E", "P": {"height_A": 0.52, "neighbours_A": {"Ir": [2.24, 2.28, 2.35, 2.36]}, "next_atom_beyond_those_A": 3.06, "Voronoi_volume_A3": 16.6, "from_the_nearest_Ir_site_A": 1.13, "Bader_charge_e": 0.3}, "emptiest_Ir_site_before_it_was_emptied": {"height_A": 0.54, "neighbours_A": {"Ir": [2.52, 2.55, 2.58, 2.6, 2.63, 2.64, 2.66, 2.68, 2.73]}, "next_atom_beyond_those_A": 3.5, "Voronoi_volume_A3": 14.7}, "nearest_atom_to_that_site_now_A": 1.45, "P_to_that_A": 1.45, "host_atoms_well_off_their_sites": 1, "over_the_lowest_form_eV": {"r²SCAN": 0.41}}, {"form": "F", "P": {"height_A": 0.5, "neighbours_A": {"Ir": [2.34, 2.36, 2.38, 2.44, 2.53]}, "next_atom_beyond_those_A": 2.95, "Voronoi_volume_A3": 15.8, "from_the_nearest_Ir_site_A": 0.54, "Bader_charge_e": 0.22}, "emptiest_Ir_site_before_it_was_emptied": {"height_A": 1.4, "neighbours_A": {"Ir": [2.58, 2.66, 2.66, 2.69, 2.72, 2.72, 2.75, 2.77, 2.77, 2.79, 2.95]}, "next_atom_beyond_those_A": 3.64, "Voronoi_volume_A3": 15.2}, "nearest_atom_to_that_site_now_A": 2.42, "P_to_that_A": 3.03, "over_the_lowest_form_eV": {"r²SCAN": 0.45}}, {"form": "G", "P": {"height_A": 0.57, "neighbours_A": {"Ir": [2.3, 2.3, 2.32, 2.32, 2.38, 2.52]}, "next_atom_beyond_those_A": 2.9, "Voronoi_volume_A3": 13.0, "from_the_nearest_Ir_site_A": 0.53, "Bader_charge_e": 0.3}, "emptiest_Ir_site_before_it_was_emptied": {"height_A": 0.54, "neighbours_A": {"Ir": [2.52, 2.55, 2.58, 2.6, 2.63, 2.64, 2.66, 2.68, 2.73]}, "next_atom_beyond_those_A": 3.5, "Voronoi_volume_A3": 14.7}, "nearest_atom_to_that_site_now_A": 2.26, "P_to_that_A": 3.08, "host_atoms_well_off_their_sites": 1, "over_the_lowest_form_eV": {"r²SCAN": 0.46}}, {"form": "H", "P": {"height_A": 0.43, "neighbours_A": {"Ir": [2.21, 2.22, 2.28, 2.34, 2.4, 2.5]}, "next_atom_beyond_those_A": 2.91, "Voronoi_volume_A3": 13.6, "from_the_nearest_Ir_site_A": 2.0, "Bader_charge_e": 0.37}, "emptiest_Ir_site_before_it_was_emptied": {"height_A": 0.54, "neighbours_A": {"Ir": [2.52, 2.55, 2.58, 2.6, 2.63, 2.64, 2.66, 2.68, 2.73]}, "next_atom_beyond_those_A": 3.5, "Voronoi_volume_A3": 14.7}, "nearest_atom_to_that_site_now_A": 2.27, "P_to_that_A": 2.55, "over_the_lowest_form_eV": {"r²SCAN": 0.48}}, {"form": "I", "P": {"height_A": 0.23, "neighbours_A": {"Ir": [2.29, 2.32, 2.36, 2.39]}, "next_atom_beyond_those_A": 2.69, "Voronoi_volume_A3": 15.4, "from_the_nearest_Ir_site_A": 0.72, "Bader_charge_e": 0.25}, "emptiest_Ir_site_before_it_was_emptied": {"height_A": 0.89, "neighbours_A": {"Ir": [2.52, 2.55, 2.64, 2.64, 2.64, 2.72, 2.79, 2.8, 2.93, 2.95]}, "next_atom_beyond_those_A": 3.29, "Voronoi_volume_A3": 15.6}, "nearest_atom_to_that_site_now_A": 2.41, "P_to_that_A": 3.79, "over_the_lowest_form_eV": {"r²SCAN": 0.75}}, {"form": "J", "P": {"height_A": 0.42, "neighbours_A": {"Ir": [2.24, 2.24, 2.25, 2.31, 2.4, 2.49, 2.84, 2.86]}, "next_atom_beyond_those_A": 3.41, "Voronoi_volume_A3": 13.0, "from_the_nearest_Ir_site_A": 1.96, "Bader_charge_e": 0.37}, "emptiest_Ir_site_before_it_was_emptied": {"height_A": 0.54, "neighbours_A": {"Ir": [2.52, 2.55, 2.58, 2.6, 2.63, 2.64, 2.66, 2.68, 2.73]}, "next_atom_beyond_those_A": 3.5, "Voronoi_volume_A3": 14.7}, "nearest_atom_to_that_site_now_A": 2.21, "P_to_that_A": 4.55, "over_the_lowest_form_eV": {"r²SCAN": 1.17}}], "lowest_form_over_the_lowest_state_of_P_here_eV": {"r²SCAN": 0.9, "PBEsol": 1.06, "RPBE": 0.85}, "main_hops": [{"hop": 1, "between_forms": ["G", "H"], "atoms_that_move_A": [["P", 2.02], ["Ir", 0.85]], "P_at_the_top": {"height_A": 0.53, "neighbours_A": {"Ir": [2.14, 2.14, 2.24]}, "next_atom_beyond_those_A": 2.55, "Voronoi_volume_A3": 14.6, "Bader_charge_e": 0.39}, "top_over_its_two_ends_eV": {"r²SCAN": [0.66, 0.64]}, "top_over_the_lowest_form_eV": {"r²SCAN": 1.12}}, {"hop": 2, "between_forms": ["G", "D"], "atoms_that_move_A": [["Ir", 2.53]], "Ir_at_the_top": {"height_A": 0.55, "neighbours_A": {"P": [2.39], "Ir": [2.46, 2.59, 2.6, 2.67, 2.83]}, "next_atom_beyond_those_A": 3.06, "Voronoi_volume_A3": 17.4, "Bader_charge_e": 0.02}, "top_over_its_two_ends_eV": {"r²SCAN": [0.78, 0.9]}, "top_over_the_lowest_form_eV": {"r²SCAN": 1.25}}, {"hop": 3, "between_forms": ["D", "B"], "atoms_that_move_A": [["Ir", 3.5]], "Ir_at_the_top": {"height_A": 1.36, "neighbours_A": {"P": [2.27], "Ir": [2.5, 2.55, 2.58, 2.8, 2.91]}, "next_atom_beyond_those_A": 3.13, "Voronoi_volume_A3": 17.5, "Bader_charge_e": -0.02}, "top_over_its_two_ends_eV": {"r²SCAN": [0.96, 1.22]}, "top_over_the_lowest_form_eV": {"r²SCAN": 1.3}}, {"hop": 4, "between_forms": ["J", "one that isn't listed"], "atoms_that_move_A": [["P", 1.5]], "P_at_the_top": {"height_A": 0.18, "neighbours_A": {"Ir": [2.21, 2.23, 2.24, 2.26]}, "next_atom_beyond_those_A": 2.7, "Voronoi_volume_A3": 14.0, "Bader_charge_e": 0.37}, "top_over_the_lowest_form_eV": {"r²SCAN": 1.43}}, {"hop": 5, "between_forms": ["J", "E"], "atoms_that_move_A": [["Ir", 2.17], ["P", 1.78], ["Ir", 0.94]], "P_at_the_top": {"height_A": 0.5, "neighbours_A": {"Ir": [2.22, 2.25, 2.3, 2.32, 2.41]}, "next_atom_beyond_those_A": 3.04, "Voronoi_volume_A3": 13.8, "Bader_charge_e": 0.37}, "top_over_its_two_ends_eV": {"r²SCAN": [0.31, 1.07]}, "top_over_the_lowest_form_eV": {"r²SCAN": 1.47}}, {"hop": 6, "between_forms": ["F", "I"], "atoms_that_move_A": [["Ir", 3.0]], "Ir_at_the_top": {"height_A": 0.55, "neighbours_A": {"Ir": [2.43, 2.54, 2.6, 2.67, 2.8, 3.08], "P": [2.82]}, "next_atom_beyond_those_A": 3.23, "Voronoi_volume_A3": 18.4, "Bader_charge_e": 0.06}, "top_over_its_two_ends_eV": {"r²SCAN": [1.04, 0.74]}, "top_over_the_lowest_form_eV": {"r²SCAN": 1.49}}], "lowest_route_along_[-111]": {"hops_in_a_repeat": 10, "repeat_A": {"[-111]": 6.66, "[1-45]": 0.0}, "highest_hop": 3, "migration_barrier_eV": {"r²SCAN": 1.3, "PBEsol": 1.47, "RPBE": 1.19}}, "lowest_route_along_[1-45]": {"hops_in_a_repeat": 16, "repeat_A": {"[-111]": 4.44, "[1-45]": 4.15}, "highest_hop": 6, "migration_barrier_eV": {"r²SCAN": 1.49, "PBEsol": 1.56, "RPBE": 1.36}}}, {"defect": "P as an interstitial, or on a site beside an interstitial Ir atom", "searched": {"PET-MAD": {"starts": 171, "forms": 52, "paths": 744}, "r²SCAN": {"forms": 2, "paths": 3, "further_tops_looked_at": 10}}, "forms": [{"form": "A", "P": {"height_A": 0.48, "neighbours_A": {"Ir": [2.27, 2.28, 2.3, 2.34, 2.35, 2.37, 2.62, 2.67, 2.68]}, "next_atom_beyond_those_A": 3.36, "Voronoi_volume_A3": 11.2, "from_the_nearest_Ir_site_A": 2.13, "Bader_charge_e": 0.3}, "over_the_lowest_form_eV": {"r²SCAN": 0.0}}, {"form": "B", "P": {"height_A": 0.71, "neighbours_A": {"Ir": [2.24, 2.29, 2.29, 2.32]}, "next_atom_beyond_those_A": 2.69, "Voronoi_volume_A3": 13.9, "from_the_nearest_Ir_site_A": 0.54, "Bader_charge_e": 0.31}, "Ir_atom_farthest_off_a_site": {"height_A": 0.24, "neighbours_A": {"P": [2.29], "Ir": [2.4, 2.45, 2.5, 2.57, 2.59, 2.7, 2.77, 2.93]}, "next_atom_beyond_those_A": 3.26, "Voronoi_volume_A3": 13.3, "from_the_nearest_Ir_site_A": 1.75}, "P_to_that_A": 2.29, "host_atoms_well_off_their_sites": 1, "over_the_lowest_form_eV": {"r²SCAN": 1.61}}], "lowest_form_over_the_lowest_state_of_P_here_eV": {"r²SCAN": 0.08, "PBEsol": 0.05, "RPBE": 0.05}, "main_hops": [{"hop": 1, "between_forms": ["A", "A"], "atoms_that_move_A": [["P", 3.47]], "P_at_the_top": {"height_A": 0.58, "neighbours_A": {"Ir": [2.1, 2.13, 2.14]}, "next_atom_beyond_those_A": 2.36, "Voronoi_volume_A3": 12.2, "Bader_charge_e": 0.67}, "top_over_its_two_ends_eV": {"r²SCAN": [1.63, 1.63]}, "top_over_the_lowest_form_eV": {"r²SCAN": 1.63}}, {"hop": 2, "between_forms": ["A", "B"], "atoms_that_move_A": [["P", 2.65], ["Ir", 1.73]], "P_at_the_top": {"height_A": 0.62, "neighbours_A": {"Ir": [2.18, 2.25, 2.26, 2.26]}, "next_atom_beyond_those_A": 2.63, "Voronoi_volume_A3": 13.0, "Bader_charge_e": 0.36}, "top_over_its_two_ends_eV": {"r²SCAN": [2.48, 0.87]}, "top_over_the_lowest_form_eV": {"r²SCAN": 2.48}}], "lowest_route_along_[-111]": {"hops_in_a_repeat": 2, "repeat_A": {"[-111]": 6.66, "[1-45]": 0.0}, "highest_hop": 1, "migration_barrier_eV": {"r²SCAN": 1.63, "PBEsol": 1.89, "RPBE": 1.53}}, "lowest_route_along_[1-45]": {"hops_in_a_repeat": 2, "repeat_A": {"[-111]": 2.22, "[1-45]": 4.15}, "highest_hop": 2, "migration_barrier_eV": {"r²SCAN": 2.48, "PBEsol": 2.63, "RPBE": 2.26}}}], "result": {"in the perfect crystal": {"carried_in_r²SCAN_by": "P in place of Ir, with one Ir vacancy", "activation_energy_eV": {"r²SCAN": 2.13, "PBEsol": 2.59, "RPBE": 2.06}}, "along [-111]": {"carried_in_r²SCAN_by": "P as an interstitial, or on a site beside an interstitial Ir atom", "activation_energy_eV": {"r²SCAN": 1.71, "PBEsol": 1.94, "RPBE": 1.58}}, "along [1-45]": {"carried_in_r²SCAN_by": "P in place of Ir, with one Ir vacancy", "activation_energy_eV": {"r²SCAN": 2.39, "PBEsol": 2.62, "RPBE": 2.21}}, "segregation_energy_eV_negative_if_bound": {"r²SCAN": -2.0, "PBEsol": -1.94, "RPBE": -1.82}, "easiest_top_over_the_lowest_state_in_the_perfect_crystal_eV": {"r²SCAN": -0.28, "PBEsol": 0.0, "RPBE": -0.23}, "easiest_direction_less_the_perfect_crystal_eV": {"r²SCAN": -0.41, "PBEsol": -0.65, "RPBE": -0.47}, "agreement": "The methods agree on the sign. In r²SCAN, PBEsol and RPBE the activation energy is lower along the boundary. They span 0.24 eV, or 37% of the largest.", "with_the_segregation_energy_counted": {"about": "That difference plus the segregation energy is the change in the activation energy of the flux of P, while it's dilute and in equilibrium with the perfect crystal. A strongly bound one soon fills its sites, and then gains less.", "easiest_direction_less_the_perfect_crystal_eV": {"r²SCAN": -2.41, "PBEsol": -2.59, "RPBE": -2.29}, "agreement": "The methods agree on the sign. In r²SCAN, PBEsol and RPBE that flux has a lower activation energy along the boundary. They span 0.30 eV, or 12% of the largest."}, "log10_rates": {"about": "The common logarithm of (kT/h) exp(−E/kT), per second, with that activation energy as E. The prefactor is assumed, and entropies and correlation are left out, so it may be off by a few powers of ten.", "at_100_C": {"easiest direction": {"r²SCAN": -10.2, "PBEsol": -13.3, "RPBE": -8.4, "spread": 4.9}, "perfect crystal": {"r²SCAN": -15.9, "PBEsol": -22.1, "RPBE": -14.9, "spread": 7.2}}, "at_400_C": {"easiest direction": {"r²SCAN": 0.3, "PBEsol": -1.4, "RPBE": 1.3, "spread": 2.7}, "perfect crystal": {"r²SCAN": -2.8, "PBEsol": -6.2, "RPBE": -2.3, "spread": 3.9}}}}, "structures": {"of": "P as an interstitial, or on a site beside an interstitial Ir atom, at the boundary, relaxed in r²SCAN", "cell_A": [[8.8796, -4.1531, 0.0], [2.2199, 8.3061, 0.0], [0.0, 0.0, 25.2326]], "boundary_at_z_A": 12.62, "symbols": "Ir Ir Ir Ir Ir Ir Ir Ir Ir Ir Ir Ir Ir Ir Ir Ir Ir Ir Ir Ir Ir Ir Ir Ir Ir Ir Ir Ir Ir Ir Ir Ir Ir Ir Ir Ir Ir Ir Ir Ir Ir Ir Ir Ir Ir Ir Ir Ir Ir Ir Ir Ir Ir Ir Ir Ir Ir Ir Ir Ir Ir Ir Ir Ir Ir Ir Ir Ir Ir Ir Ir Ir Ir Ir Ir Ir Ir Ir Ir Ir Ir Ir Ir Ir Ir Ir Ir Ir Ir Ir Ir Ir Ir Ir Ir Ir Ir Ir Ir Ir Ir Ir Ir Ir Ir Ir Ir Ir Ir Ir Ir Ir Ir Ir Ir Ir Ir Ir Ir Ir Ir Ir Ir Ir Ir Ir Ir Ir Ir Ir Ir Ir Ir Ir Ir Ir Ir Ir Ir Ir Ir Ir Ir Ir P", "lowest_form_A": [[1.6, 5.79, 0.54], [1.78, 3.28, 0.89], [-0.57, 4.53, 1.4], [-0.59, 1.93, 1.96], [0.52, 6.08, 23.27], [2.76, 4.53, 23.83], [-1.55, 3.28, 24.35], [0.5, 1.64, 24.7], [8.26, 5.79, 0.54], [8.44, 3.28, 0.89], [6.08, 4.53, 1.4], [6.07, 1.93, 1.96], [7.18, 6.08, 23.27], [9.41, 4.53, 23.83], [5.11, 3.28, 24.35], [7.15, 1.64, 24.7], [6.04, 9.94, 0.54], [6.22, 7.43, 0.89], [3.86, 8.68, 1.4], [3.85, 6.08, 1.96], [4.96, 10.23, 23.27], [7.19, 8.68, 23.83], [2.89, 7.43, 24.35], [4.93, 5.79, 24.7], [1.67, 7.57, 2.46], [1.66, 4.89, 2.97], [1.66, 2.22, 3.46], [-0.55, 3.72, 3.98], [3.89, 5.19, 4.49], [1.68, 6.67, 5.03], [1.68, 4.0, 5.53], [-0.55, 5.48, 6.02], [-0.53, 2.82, 6.55], [3.9, 4.32, 7.05], [1.67, 5.79, 7.55], [1.68, 3.12, 8.09], [-0.53, 4.6, 8.58], [-0.52, 1.95, 9.08], [1.72, 7.55, 9.59], [1.69, 4.89, 10.12], [1.72, 2.24, 10.65], [-0.5, 3.77, 11.2], [3.82, 5.04, 11.7], [1.8, 6.65, 12.07], [0.64, 2.52, 13.17], [0.48, 5.04, 13.55], [2.82, 3.76, 14.04], [2.8, 6.36, 14.59], [0.56, 0.75, 15.12], [0.56, 3.4, 15.62], [0.55, 6.06, 16.14], [2.76, 4.59, 16.65], [-1.66, 3.1, 17.16], [0.55, 1.63, 17.69], [0.55, 4.3, 18.2], [2.78, 2.82, 18.68], [2.77, 5.48, 19.22], [-1.66, 3.98, 19.7], [0.56, 2.51, 20.22], [0.55, 5.19, 20.74], [2.78, 3.71, 21.25], [2.76, 6.37, 21.77], [0.54, 0.73, 22.27], [0.56, 3.41, 22.77], [8.33, 7.57, 2.46], [8.32, 4.88, 2.97], [8.32, 2.22, 3.46], [6.11, 3.72, 3.98], [10.55, 5.2, 4.49], [8.34, 6.68, 5.0], [8.34, 3.99, 5.53], [6.1, 5.49, 6.01], [6.13, 2.83, 6.56], [10.55, 4.32, 7.04], [8.33, 5.82, 7.5], [8.35, 3.12, 8.07], [6.12, 4.62, 8.58], [6.13, 1.94, 9.11], [8.34, 7.58, 9.6], [8.32, 4.94, 10.04], [8.36, 2.21, 10.67], [6.1, 3.77, 11.16], [10.54, 5.12, 11.6], [8.39, 6.73, 12.07], [7.21, 2.44, 13.2], [7.12, 5.13, 13.62], [9.52, 3.7, 14.14], [9.46, 6.39, 14.6], [7.21, 0.72, 15.14], [7.19, 3.39, 15.66], [7.22, 6.08, 16.14], [9.43, 4.6, 16.65], [4.99, 3.11, 17.15], [7.2, 1.62, 17.69], [7.21, 4.31, 18.19], [9.44, 2.82, 18.68], [9.43, 5.47, 19.23], [5.0, 3.99, 19.7], [7.22, 2.51, 20.21], [7.21, 5.19, 20.74], [9.44, 3.7, 21.25], [9.42, 6.37, 21.78], [7.2, 0.73, 22.26], [7.22, 3.41, 22.77], [6.11, 11.72, 2.46], [6.1, 9.04, 2.97], [6.1, 6.38, 3.46], [3.89, 7.87, 3.99], [8.33, 9.35, 4.49], [6.12, 10.83, 5.03], [6.12, 8.15, 5.53], [3.89, 9.64, 6.01], [3.91, 6.98, 6.56], [8.33, 8.48, 7.05], [6.12, 9.95, 7.55], [6.12, 7.28, 8.09], [3.9, 8.76, 8.59], [3.91, 6.1, 9.12], [6.12, 11.73, 9.6], [6.12, 9.06, 10.12], [6.12, 6.41, 10.66], [3.95, 7.95, 11.2], [8.22, 9.2, 11.68], [6.18, 10.83, 12.07], [5.04, 6.67, 13.17], [4.91, 9.21, 13.54], [7.24, 7.9, 14.04], [7.22, 10.52, 14.61], [4.98, 4.88, 15.12], [5.0, 7.56, 15.62], [4.99, 10.23, 16.12], [7.21, 8.74, 16.64], [2.78, 7.26, 17.15], [4.98, 5.79, 17.68], [4.99, 8.46, 18.19], [7.22, 6.97, 18.68], [7.2, 9.63, 19.22], [2.78, 8.14, 19.7], [5.0, 6.66, 20.21], [4.99, 9.34, 20.74], [7.22, 7.86, 21.25], [7.2, 10.52, 21.77], [4.99, 4.88, 22.26], [5.0, 7.56, 22.77], [-0.37, 8.22, 12.13]], "top_of_the_easiest_route_A": [[1.6, 5.79, 0.54], [1.78, 3.28, 0.89], [-0.57, 4.53, 1.4], [-0.59, 1.93, 1.96], [0.52, 6.08, 23.27], [2.76, 4.53, 23.83], [-1.55, 3.28, 24.35], [0.5, 1.64, 24.7], [8.26, 5.79, 0.54], [8.44, 3.28, 0.89], [6.08, 4.53, 1.4], [6.07, 1.93, 1.96], [7.18, 6.08, 23.27], [9.41, 4.53, 23.83], [5.11, 3.28, 24.35], [7.15, 1.64, 24.7], [6.04, 9.94, 0.54], [6.22, 7.43, 0.89], [3.86, 8.68, 1.4], [3.85, 6.08, 1.96], [4.96, 10.23, 23.27], [7.19, 8.68, 23.83], [2.89, 7.43, 24.35], [4.93, 5.79, 24.7], [1.68, 7.57, 2.46], [1.66, 4.88, 2.96], [1.67, 2.22, 3.45], [-0.54, 3.72, 3.96], [3.9, 5.19, 4.48], [1.69, 6.67, 5.01], [1.69, 3.98, 5.51], [-0.54, 5.48, 6.0], [-0.52, 2.84, 6.5], [3.92, 4.31, 7.03], [1.69, 5.77, 7.51], [1.71, 3.12, 8.08], [-0.52, 4.61, 8.57], [-0.54, 1.99, 8.96], [1.68, 7.48, 9.53], [1.71, 4.9, 10.12], [1.79, 2.27, 10.63], [-0.48, 3.78, 11.17], [3.83, 5.06, 11.7], [1.77, 6.72, 12.05], [0.68, 2.52, 13.11], [0.45, 5.03, 13.49], [2.82, 3.77, 14.03], [2.8, 6.36, 14.58], [0.54, 0.73, 15.12], [0.56, 3.43, 15.63], [0.56, 6.03, 16.24], [2.77, 4.59, 16.65], [-1.66, 3.13, 17.22], [0.53, 1.63, 17.69], [0.54, 4.28, 18.23], [2.77, 2.82, 18.68], [2.76, 5.48, 19.23], [-1.67, 4.0, 19.74], [0.55, 2.5, 20.23], [0.54, 5.19, 20.75], [2.77, 3.71, 21.26], [2.76, 6.37, 21.78], [0.54, 0.73, 22.27], [0.56, 3.41, 22.78], [8.33, 7.57, 2.45], [8.32, 4.89, 2.97], [8.33, 2.22, 3.45], [6.12, 3.71, 3.98], [10.56, 5.19, 4.48], [8.35, 6.68, 5.01], [8.35, 3.99, 5.52], [6.12, 5.49, 6.01], [6.14, 2.82, 6.56], [10.57, 4.31, 7.02], [8.34, 5.8, 7.51], [8.36, 3.1, 8.07], [6.15, 4.61, 8.57], [6.15, 1.94, 9.11], [8.36, 7.56, 9.61], [8.38, 4.88, 10.06], [8.38, 2.24, 10.66], [6.18, 3.78, 11.18], [10.75, 5.14, 11.27], [8.39, 6.67, 12.06], [7.2, 2.5, 13.17], [7.12, 5.04, 13.56], [9.36, 3.44, 14.2], [9.3, 6.57, 14.74], [7.22, 0.79, 15.16], [7.17, 3.4, 15.65], [7.18, 6.1, 16.16], [9.4, 4.59, 16.68], [4.96, 3.11, 17.16], [7.2, 1.64, 17.72], [7.19, 4.32, 18.2], [9.43, 2.82, 18.7], [9.41, 5.48, 19.23], [4.98, 4.0, 19.71], [7.21, 2.52, 20.22], [7.2, 5.19, 20.74], [9.43, 3.71, 21.26], [9.42, 6.37, 21.78], [7.2, 0.74, 22.28], [7.22, 3.42, 22.78], [6.12, 11.72, 2.46], [6.1, 9.04, 2.97], [6.11, 6.37, 3.46], [3.9, 7.86, 3.98], [8.34, 9.35, 4.49], [6.13, 10.82, 5.02], [6.13, 8.15, 5.53], [3.9, 9.64, 6.0], [3.92, 6.98, 6.55], [8.34, 8.48, 7.04], [6.13, 9.95, 7.54], [6.14, 7.27, 8.08], [3.92, 8.75, 8.58], [3.93, 6.08, 9.1], [6.18, 11.74, 9.61], [6.16, 9.06, 10.11], [6.17, 6.37, 10.63], [4.02, 7.89, 11.18], [8.26, 9.21, 11.66], [6.21, 10.83, 12.07], [5.09, 6.66, 13.18], [4.91, 9.2, 13.53], [7.21, 7.98, 14.0], [7.2, 10.54, 14.6], [4.99, 4.89, 15.12], [4.98, 7.58, 15.61], [4.97, 10.24, 16.11], [7.2, 8.76, 16.64], [2.77, 7.27, 17.14], [4.97, 5.79, 17.69], [4.98, 8.47, 18.19], [7.21, 6.99, 18.69], [7.19, 9.64, 19.22], [2.77, 8.14, 19.7], [4.99, 6.67, 20.21], [4.98, 9.34, 20.74], [7.21, 7.86, 21.26], [7.2, 10.52, 21.77], [4.98, 4.89, 22.27], [5.0, 7.57, 22.78], [1.04, 9.38, 13.19]]}, "run_times": ["search for forms and paths on the learned potential PET-MAD, 20 runs (107 to 145 atoms): 2 to 2,224 s each on 8 vCPUs (AMD EPYC, Intel Xeon).", "search for forms and paths on the learned potential PET-MAD, 2 runs (143 to 145 atoms): 5,169 to 5,494 s each on 16 vCPUs (AMD EPYC, Intel Xeon).", "force constants on the learned potential PET-MAD, from which DFT's optimiser starts, 20 runs (143 to 145 atoms): 41 to 165 s each on 8 vCPUs (AMD EPYC, Intel Xeon).", "r²SCAN relaxations of forms, paths and saddles in the DFT code, 24 runs (143 to 145 atoms): 25 to 244 s each on one H100.", "r²SCAN single point, with a search for lower electronic states, in the DFT code, 23 runs (108 to 145 atoms): 42 to 76 s each on one H100.", "PBEsol stresses of the perfect crystal, for its lattice, in the DFT code (1 atoms): 5 s on 16 vCPUs (AMD EPYC).", "PBEsol single point, with a search for lower electronic states, in the DFT code, 10 runs (143 to 145 atoms): 21 to 32 s each on one H100.", "RPBE stresses of the perfect crystal, for its lattice, in the DFT code (1 atoms): 5 s on 16 vCPUs (AMD EPYC).", "RPBE single point, with a search for lower electronic states, in the DFT code, 10 runs (143 to 145 atoms): 22 to 28 s each on one H100.", "r²SCAN single point, with a search for lower electronic states, in the DFT code, 2 runs (108 to 144 atoms): 49 to 57 s each on one H200.", "PBEsol single point, with a search for lower electronic states, in the DFT code (144 atoms): 24 s on one H200.", "RPBE single point, with a search for lower electronic states, in the DFT code (144 atoms): 25 s on one H200.", "r²SCAN relaxations of forms, paths and saddles in the DFT code, 3 runs (107 to 108 atoms): 422 to 1,919 s each on 8 vCPUs (Intel Xeon).", "PBEsol single point, with a search for lower electronic states, in the DFT code, 4 runs (107 to 108 atoms): 141 to 269 s each on 8 vCPUs (AMD EPYC, AMD EPYC 9755).", "RPBE single point, with a search for lower electronic states, in the DFT code, 4 runs (107 to 108 atoms): 148 to 576 s each on 8 vCPUs (AMD EPYC, Intel Xeon).", "r²SCAN single point, with a search for lower electronic states, in the DFT code, 2 runs (107 atoms): 363 to 620 s each on 16 vCPUs (AMD EPYC)."]}